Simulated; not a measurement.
{"material": "P6₃mc CuI(0001)A on R-3m Bi₂GeTe₄(0001)", "family": "junctions of semiconductors and insulators", "design": {"substrate": "Bi2GeTe4", "film": "CuI P6_3mc", "fit": 1}, "method": "One abrupt interface between two stoichiometric slabs in vacuum, at 0 K, with the film strained to the substrate. Indices are on the axes of each space group's standard setting. Each crystal was relaxed beforehand in r²SCAN+rVV10 in VASP. The learned potential PET-MAD ranked its faces and endings, and with D3 chose the arrangement, and but for magnetic metals and some other magnets set the film's thinning and inner displacements and each slab's far face, which DFT holds as they are. r²SCAN+rVV10 in our DFT code (PAW, 480 eV, dipole correction) relaxed up to 6 Å on each side of the interface, and the same atoms of each slab alone, for up to three pairs of endings. The values are those of the pair with the highest work of separation less the cost of its two cuts, which is the potential's less what the bare slabs gain in DFT. Band edges are those of the unstrained bulk crystals in HSE06, plus any spin–orbit shift, lined up by the atoms' potentials in each slab's middle, and followed to the interface along any field there. The spin–orbit shifts of Bi₂GeTe₄ are HSE06's own, on that build. They're how far the whole zone's edges move, against the mean potential, when the coupling is turned on. The spin–orbit shifts of CuI are from r²SCAN in VASP.", "check_against_measurements": {"summary": "The valence offsets were compared with published measurements on 103 pairs, whatever face was measured, and the conduction offsets on 40, many of them derived from measured gaps. They were 0.91 and 0.93 eV off (root mean square). Half of the valence offsets were within 0.38 eV, but 19 missed by over 1 eV, and the worst by 3.9 eV. Sorted afterwards, those with a face that is said to be made neutral by a partly filled plane, or with a warning of a field, did no better than predicting no change, and those with a gap of over 6 eV were about 1.2 eV off. The work and the dipole are unchecked. About a fifth of the library was added after this comparison: most of its magnets, ordered alloys and semimetals, every crystal of over 24 atoms, and those with Pr, Nd or a noble gas.", "properties": {"valence offset": {"bar": "missed, with a mean error in a change of 0.92 eV, against a bar of 0.35 and 1.76 for predicting no change", "least_change_taken_as_resolved": "0.95 eV"}, "conduction offset": {"bar": "missed, with a mean error in a change of 0.70 eV, against a bar of 0.35 and 1.42 for predicting no change", "least_change_taken_as_resolved": "0.95 eV"}}}, "known_limit": "Our DFT code often warns that a k-mesh, which is shifted off Γ, lacks the crystal's symmetry. For 107 bulk crystals with that warning, the HSE06 gaps were within 0.1 eV of VASP's. Its effect on the slabs is untested.", "warnings": ["Nothing tests how far the two crystals would react in time, or whether this interface could be grown. Other faces, endings or oxygen contents can give very different values."], "caution": "Some of these results are doubtful; see the notes after them.", "substrate": {"formula": "Bi2GeTe4", "space_group": "R-3m", "lattice_lengths_A": [4.333, 4.333, 42.277], "face": "(0001)", "cells_in_the_ending": 1, "outer_planes_before_relaxing": "Te, Bi at 1.7 Å", "on_the_relaxed_bare_face": "each element's outermost atom lies at a depth of 0.0 Å for Te, 1.7 Å for Bi and 5.5 Å for Ge", "hse06_gap_eV": 0.11, "r2scan_rvv10_gap_without_spin_orbit_coupling_eV": 0.88, "spin_orbit_coupling_included": true, "bare_ionisation_energy_eV": 5.15, "bare_electron_affinity_eV": 5.04}, "film": {"formula": "CuI", "space_group": "P6_3mc", "lattice_lengths_A": [4.216, 4.216, 6.964], "face": "(0001)A", "cells_in_the_ending": 4, "outer_planes_before_relaxing": "Cu₃, I₄ at 0.9 Å", "on_the_relaxed_bare_face": "each element's outermost atom lies at a depth of 0.0 Å for I and 0.6 Å for Cu", "note": "The lattice lengths are the unstrained crystal's, and the bare levels the strained film's.", "hse06_gap_eV": 2.59, "r2scan_rvv10_gap_without_spin_orbit_coupling_eV": 1.72, "spin_orbit_coupling_included": true, "bare_ionisation_energy_eV": 5.55, "bare_electron_affinity_eV": 2.96}, "fit": "4 cells of CuI(0001)A on 4 of Bi₂GeTe₄(0001), with [2-1-10] along [1-210], in 65.0 Å² and 112 atoms; the film is strained by +2.8% and +2.8% in the plane and −1.8% along its normal", "values": {"valence_offset_eV": null, "conduction_offset_eV": null, "work_of_separation_J_per_m2": 0.42, "shortest_distance_across_A": 2.58, "interface_dipole_eV": null, "alignment": null}, "standard_errors": {"valence_offset_eV": null, "conduction_offset_eV": null, "interface_dipole_eV": null}, "definitions": {"valence_offset_eV": "The film's valence edge less the substrate's.", "conduction_offset_eV": "The film's conduction edge less the substrate's.", "work_of_separation_J_per_m2": "The energy to part the interface into two relaxed slabs, with the film still strained.", "shortest_distance_across_A": "The shortest distance between an atom of the substrate and one of the film.", "interface_dipole_eV": "How far joining raises the film's levels against the substrate's, from where a common vacuum level puts them.", "standard_errors": "Rough allowances for tied endings, a field in a slab, charge in r²SCAN's bands or a semimetal's gap on the k-mesh. They aren't statistical, and leave out the method's own error."}, "search": ["the learned potential PET-MAD, with D3's dispersion, relaxed 32 placings of 2 pairs of endings, and has a work of separation of 0.45 J/m² for this one", "Bi₂GeTe₄ ends, before relaxing and in one cell of its face, in Te, Bi at 1.7 Å", "CuI(0001)A is made neutral by a partly filled outer plane, and ends, before relaxing and in 4 cells of its face, in Cu₃, I₄ at 0.9 Å"], "other_endings": null, "bonding": "shortest distance across 2.58 Å (Cu–Te, the film's atom first); contacts within 1.17 times their covalent radii and 0.7 Å of both atoms' shortest: Cu–Te 4.6 per nm² at 2.58 Å", "structure": {"cell_A": [[8.665, 0.0, 0.0], [-4.333, 7.504, 0.0], [0.0, 0.0, 64.0]], "symbols": "Te Bi Te Ge Te Bi Te Te Bi Te Ge Te Bi Te Te Bi Te Ge Te Bi Te Te Bi Te Ge Te Bi Te Te Bi Te Ge Te Bi Te Te Bi Te Ge Te Bi Te Te Bi Te Ge Te Bi Te Te Bi Te Ge Te Bi Te Cu I I I I Cu Cu Cu Cu I I I I Cu Cu Cu Cu I I I I Cu Cu Cu Cu I I I I Cu Cu Cu Cu I I I I Cu Cu Cu Cu I I I I Cu Cu Cu Cu I I I I Cu Cu Cu", "substrate_atoms": 56, "positions_from_the_learned_potential_A": [[2.17, 1.25, 7.53], [-2.16, 3.75, 9.27], [0.0, 2.5, 11.38], [2.17, 1.25, 13.02], [-2.17, 3.75, 14.66], [0.0, 2.5, 16.76], [2.17, 1.25, 18.5], [2.17, 3.75, 21.62], [-0.0, 2.5, 23.37], [2.17, 1.25, 25.46], [0.0, 0.0, 27.11], [-0.0, 2.51, 28.76], [2.16, 1.29, 30.85], [0.0, 0.0, 32.58], [0.0, 5.0, 7.53], [0.01, 0.0, 9.27], [-2.16, 6.26, 11.38], [-0.0, 5.0, 13.02], [-4.33, 7.5, 14.66], [-2.17, 6.25, 16.76], [0.0, 5.0, 18.5], [-0.0, 7.5, 21.62], [-2.17, 6.25, 23.37], [-0.0, 5.0, 25.46], [-2.17, 3.75, 27.11], [-2.17, 6.26, 28.75], [0.03, 4.98, 30.85], [-2.17, 3.76, 32.58], [6.5, 1.25, 7.53], [2.17, 3.75, 9.27], [4.33, 2.5, 11.38], [6.5, 1.25, 13.02], [2.17, 3.75, 14.66], [4.33, 2.5, 16.76], [6.5, 1.25, 18.5], [6.5, 3.75, 21.62], [4.33, 2.5, 23.37], [6.5, 1.25, 25.46], [4.33, -0.0, 27.11], [4.33, 2.51, 28.76], [6.5, 1.25, 30.83], [4.33, 0.0, 32.58], [4.34, 5.0, 7.53], [4.34, 0.0, 9.27], [2.17, 6.26, 11.38], [4.33, 5.0, 13.02], [-0.0, 7.5, 14.66], [2.17, 6.25, 16.76], [4.33, 5.0, 18.5], [4.33, 7.5, 21.62], [2.17, 6.25, 23.37], [4.33, 5.0, 25.46], [2.17, 3.75, 27.11], [2.17, 6.26, 28.76], [4.29, 4.98, 30.85], [2.16, 3.76, 32.64], [6.49, 1.27, 55.82], [4.28, 2.55, 56.47], [0.05, 2.55, 56.46], [-2.17, 6.28, 56.37], [2.16, 6.21, 56.47], [2.16, 3.77, 55.43], [-2.17, 3.78, 55.58], [8.66, 0.01, 55.59], [4.33, 0.01, 55.59], [2.16, 3.78, 52.88], [-2.17, 3.77, 52.94], [-0.01, 0.02, 52.94], [4.33, 0.02, 52.94], [4.33, 2.52, 52.12], [-0.0, 2.52, 52.12], [-2.17, 6.28, 52.12], [2.16, 6.28, 52.12], [4.33, 2.52, 49.52], [-0.0, 2.52, 49.52], [-2.17, 6.28, 49.52], [2.16, 6.28, 49.52], [2.16, 3.77, 48.7], [-2.17, 3.77, 48.7], [-0.0, 0.02, 48.7], [4.33, 0.02, 48.7], [2.16, 3.78, 46.11], [-2.17, 3.78, 46.11], [-0.0, 0.02, 46.11], [4.33, 0.02, 46.11], [4.33, 2.52, 45.29], [-0.0, 2.52, 45.29], [-2.17, 6.28, 45.29], [2.16, 6.28, 45.29], [4.33, 2.52, 42.69], [-0.0, 2.52, 42.69], [-2.17, 6.28, 42.69], [2.16, 6.28, 42.69], [2.16, 3.77, 41.87], [-2.17, 3.77, 41.87], [-0.0, 0.02, 41.87], [4.33, 0.02, 41.87], [2.16, 3.78, 39.28], [-2.17, 3.77, 39.28], [-0.01, 0.02, 39.28], [4.33, 0.02, 39.28], [4.33, 2.52, 38.43], [-0.0, 2.52, 38.43], [-2.17, 6.28, 38.47], [2.16, 6.28, 38.43], [4.29, 2.54, 35.87], [0.04, 2.54, 35.87], [-2.17, 6.27, 35.87], [2.16, 6.22, 35.87], [6.5, 3.68, 35.17], [8.59, 0.05, 35.18], [4.39, 0.05, 35.18]], "relaxed_positions_A": [[2.17, 1.25, 7.53], [-2.16, 3.75, 9.27], [0.0, 2.5, 11.38], [2.17, 1.25, 13.02], [-2.17, 3.75, 14.66], [0.0, 2.5, 16.76], [2.17, 1.25, 18.5], [2.17, 3.75, 21.62], [0.0, 2.5, 23.37], [2.17, 1.25, 25.46], [0.0, 0.0, 27.11], [0.01, 2.5, 28.77], [2.16, 1.29, 30.85], [0.01, -0.0, 32.6], [0.0, 5.0, 7.53], [0.01, 0.0, 9.27], [-2.16, 6.26, 11.38], [0.0, 5.0, 13.02], [-4.33, 7.5, 14.66], [-2.17, 6.25, 16.76], [0.0, 5.0, 18.5], [0.0, 7.5, 21.62], [-2.17, 6.25, 23.37], [0.0, 5.0, 25.46], [-2.17, 3.75, 27.11], [-2.16, 6.25, 28.75], [0.02, 4.99, 30.85], [-2.16, 3.75, 32.6], [6.5, 1.25, 7.53], [2.17, 3.75, 9.27], [4.33, 2.5, 11.38], [6.5, 1.25, 13.02], [2.17, 3.75, 14.66], [4.33, 2.5, 16.76], [6.5, 1.25, 18.5], [6.5, 3.75, 21.62], [4.33, 2.5, 23.37], [6.5, 1.25, 25.46], [4.33, 0.0, 27.11], [4.34, 2.5, 28.78], [6.5, 1.25, 30.85], [4.34, -0.0, 32.6], [4.34, 5.0, 7.53], [4.34, 0.0, 9.27], [2.17, 6.26, 11.38], [4.33, 5.0, 13.02], [0.0, 7.5, 14.66], [2.17, 6.25, 16.76], [4.33, 5.0, 18.5], [4.33, 7.5, 21.62], [2.17, 6.25, 23.37], [4.33, 5.0, 25.46], [2.17, 3.75, 27.11], [2.18, 6.25, 28.77], [4.3, 4.99, 30.85], [2.17, 3.75, 32.62], [6.5, 1.27, 55.82], [4.28, 2.55, 56.47], [0.05, 2.55, 56.46], [-2.17, 6.27, 56.37], [2.16, 6.21, 56.47], [2.16, 3.76, 55.43], [-2.16, 3.77, 55.58], [8.66, 0.01, 55.58], [4.34, 0.01, 55.58], [2.16, 3.77, 52.88], [-2.17, 3.77, 52.93], [-0.01, 0.02, 52.93], [4.33, 0.02, 52.94], [4.33, 2.52, 52.12], [0.0, 2.52, 52.12], [-2.17, 6.27, 52.12], [2.17, 6.27, 52.12], [4.33, 2.52, 49.52], [0.0, 2.52, 49.52], [-2.17, 6.27, 49.52], [2.17, 6.27, 49.52], [2.17, 3.77, 48.7], [-2.17, 3.77, 48.7], [0.0, 0.02, 48.7], [4.33, 0.02, 48.7], [2.17, 3.77, 46.1], [-2.17, 3.77, 46.1], [0.0, 0.02, 46.1], [4.33, 0.02, 46.1], [4.33, 2.52, 45.28], [0.0, 2.52, 45.28], [-2.17, 6.27, 45.28], [2.17, 6.27, 45.28], [4.33, 2.52, 42.68], [0.0, 2.52, 42.68], [-2.17, 6.27, 42.68], [2.17, 6.27, 42.68], [2.17, 3.77, 41.86], [-2.17, 3.77, 41.86], [0.0, 0.02, 41.86], [4.33, 0.02, 41.86], [2.16, 3.77, 39.26], [-2.17, 3.77, 39.26], [-0.0, 0.02, 39.26], [4.33, 0.02, 39.26], [4.33, 2.52, 38.43], [-0.01, 2.52, 38.44], [-2.17, 6.27, 38.48], [2.16, 6.28, 38.44], [4.29, 2.54, 35.85], [0.05, 2.54, 35.85], [-2.17, 6.26, 35.86], [2.17, 6.21, 35.85], [6.5, 3.67, 35.18], [8.6, 0.05, 35.18], [4.41, 0.05, 35.18]], "largest_force_eV_per_A": 0.015}, "notes_on_the_results": {"warnings": ["Spin–orbit coupling may close or invert Bi₂GeTe₄'s gap, so its edges may be out by a few tenths of an eV.", "CuI's bare levels, and so the dipole, are those of its partly filled plane, and may be far from a real surface's. So may the line-up, where the crystals hardly bond.", "Alone, the slab of CuI has rearranged, moving an atom of Cu by 1.5 Å. Its bare levels are that slab's, and the work is measured against it.", "The comparison with measurements had no search of the whole zone, and took every spin–orbit shift from r²SCAN, so it doesn't test how the edges of Bi₂GeTe₄ are found here."], "why_null": "Values of other_endings, valence_offset_eV, conduction_offset_eV, interface_dipole_eV and alignment that aren't known to be sound are left out."}, "run_times": ["structure search with the learned potential PET-MAD and D3 (112 atoms): 196 s on 16 vCPUs (AMD EPYC).", "r²SCAN+rVV10 potentials and edges of a bulk crystal in our DFT code, 2 runs (4 to 7 atoms): 6 to 7 s each on 16 vCPUs (AMD EPYC).", "HSE06 band edges of a bulk crystal in our DFT code, 2 runs (4 to 7 atoms): 8 to 14 s each on 16 vCPUs (AMD EPYC).", "r²SCAN+rVV10 relaxation of a slab in our DFT code, 5 runs (56 to 112 atoms): 38 to 375 s each on 16 vCPUs (AMD EPYC, Intel Xeon).", "r²SCAN+rVV10 single point of a slab in our DFT code, 5 runs (56 to 112 atoms): 88 to 511 s each on 16 vCPUs (AMD EPYC, Intel Xeon).", "HSE06 band edges of Bi₂GeTe₄, at listed points and over the zone, in our DFT code (7 atoms): 21 s on 16 vCPUs (Intel Xeon).", "HSE06 band edges of Bi₂GeTe₄ over the zone, without and with spin–orbit coupling, each started from r²SCAN, in our DFT code (7 atoms): 93 s on 16 vCPUs (Intel Xeon).", "HSE06 band edges of CuI, at listed points and over the zone, in our DFT code (4 atoms): 20 s on 16 vCPUs (Intel Xeon)."]}